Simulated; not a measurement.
{"series": "Diffusion of Si in place of Ni, with one Ni vacancy, along grain boundaries of NiAl (CsCl type)", "what_changes": "the boundary", "about": "These values are gathered from the members' own records, and the series may have further members that aren't given here. A pair of members is compared in the methods that have both. The methods disagree on it if two put it in opposite orders, each by more than any stated margin, and it's otherwise too close to tell if one is within that margin. Signs are counted likewise. A percentage is null where the mean size is within the margin. Agreement between methods doesn't show that they're right.", "quantities": [{"quantity": "migration barrier in the easiest direction, in eV", "methods_and_checks": ["r²SCAN forms and saddles in the DFT code, from a learned potential's search, with the other methods as single points on those structures, scaled to their own lattices. They're at 0 K, with one defect in a small periodic cell. Each migration barrier counts from the lowest state in its own cell, so a boundary that binds the mover can have a higher one than the crystal and still carry more. A migration barrier leaves out the cost of forming the defect. Antisites weren't sought beside a guest, while one of the host's own defects stands for any small group that was found with that atom less or more. Too few measurements could be compared to pass or fail our migration barriers in conducting compounds. The mean error of r²SCAN was 1.56 eV for 3 loosely measured activation energies of guests in films of TiN (205% of their size, with all of ours too high). Such measurements disagree widely, and a film may have open gaps between its grains."], "members": [{"member": "Σ3 (112)[1-10] symmetric tilt boundary", "note": "At the boundary its lowest form is Al on Ni, Si on Al and an empty site of Ni, which in r²SCAN is 0.04 eV under the lowest listed one with no antisite. In the perfect crystal its lowest form is Al on Ni, Si on Al and an empty site of Ni, which in r²SCAN is 0.19 eV under the lowest listed one with no antisite. For Si in place of Ni, with one Ni vacancy, at the boundary: its lowest form has an atom on another element's site, and might come apart. Such forms weren't sought systematically, so other cells may have one that was missed. The relaxed hops of its routes don't pass that form, so its barriers assume equilibrium between the forms, and leaving it may take more. For Si in place of Ni, with one Ni vacancy, at the boundary: its route along [1-10] passes a form with an atom on another element's site, and such routes weren't sought systematically.", "r²SCAN": 2.3, "PBEsol": 2.21, "RPBE": 1.95}, {"member": "Σ3 (111)[1-10] symmetric tilt boundary", "note": "In the perfect crystal its lowest form is Al on Ni, Si on Al and an empty site of Ni, which in r²SCAN is 0.19 eV under the lowest listed one with no antisite. For Si in place of Ni, with one Ni vacancy, at the boundary: its route along [1-10] passes a form with an atom on another element's site, and such routes weren't sought systematically. At the boundary a lone Ni vacancy's lowest route passes through antisites in r²SCAN. Those weren't sought systematically beside the guest, so the guest's barrier may be too high, and its values don't compare with that vacancy's.", "r²SCAN": 2.2, "PBEsol": 2.16, "RPBE": 1.93}, {"member": "Σ7 (321)[-111] symmetric tilt boundary", "note": "In the perfect crystal its lowest form is Al on Ni, Si on Al and an empty site of Ni, which in r²SCAN is 0.19 eV under the lowest listed one with no antisite. For Si in place of Ni, with one Ni vacancy, at the boundary: its route along [-111] passes a form with an atom on another element's site, and such routes weren't sought systematically.", "r²SCAN": 2.0, "PBEsol": 1.97, "RPBE": 1.78}, {"member": "Σ5 (210)[001] symmetric tilt boundary", "note": "At the boundary its lowest form is Al on Ni, Si on Al and an empty site of Ni, which in r²SCAN is 0.07 eV under the lowest listed one with no antisite. In the perfect crystal its lowest form is Al on Ni, Si on Al and an empty site of Ni, which in r²SCAN is 0.19 eV under the lowest listed one with no antisite. For Si in place of Ni, with one Ni vacancy, at the boundary: its lowest form has an atom on another element's site, and might come apart. Such forms weren't sought systematically, so other cells may have one that was missed. In r²SCAN, at the relaxations' settings, it lies 0.07 eV under the lowest relaxed form with none, from which its barriers would be that much lower. For Si in place of Ni, with one Ni vacancy, at the boundary: its route along [001] passes a form with an atom on another element's site, and such routes weren't sought systematically. At the boundary a lone Ni vacancy's lowest route passes through antisites in r²SCAN. Those weren't sought systematically beside the guest, so the guest's barrier may be too high, and its values don't compare with that vacancy's.", "r²SCAN": 1.48, "PBEsol": 1.55, "RPBE": 1.31}, {"member": "Σ9 (221)[1-10] symmetric tilt boundary", "note": "In the perfect crystal its lowest form is Al on Ni, Si on Al and an empty site of Ni, which in r²SCAN is 0.19 eV under the lowest listed one with no antisite. For Si in place of Ni, with one Ni vacancy, at the boundary: its route along [1-10] passes a form with an atom on another element's site, and such routes weren't sought systematically. At the boundary a lone Ni vacancy's lowest route passes through antisites in r²SCAN. Those weren't sought systematically beside the guest, so the guest's barrier may be too high, and its values don't compare with that vacancy's.", "r²SCAN": 2.39, "PBEsol": 2.32, "RPBE": 2.05}, {"member": "Σ5 (310)[001] symmetric tilt boundary", "note": "In the perfect crystal its lowest form is Al on Ni, Si on Al and an empty site of Ni, which in r²SCAN is 0.19 eV under the lowest listed one with no antisite. At the boundary a lone Ni vacancy's lowest route passes through antisites in r²SCAN. Those weren't sought systematically beside the guest, so the guest's barrier may be too high, and its values don't compare with that vacancy's.", "r²SCAN": 0.99, "PBEsol": 0.84, "RPBE": 0.8}], "agreement": {"margin": 0.05, "all methods": {"on_each_member's_sign": {"agree": 6, "disagree": 0}, "on_each_pair's_order": {"agree": 14, "disagree": 0, "too_close_to_tell": 1}}, "PBEsol against r²SCAN": {"on_each_member's_sign": {"agree": 6, "disagree": 0}, "on_each_pair's_order": {"agree": 14, "disagree": 0, "too_close_to_tell": 1}, "mean_difference": -0.0517, "mean_absolute_difference_as_percent_of_the_mean_size": 4.0, "mean_absolute_difference_in_changes_between_members_as_percent_of_their_mean_size": 13.6}, "RPBE against r²SCAN": {"on_each_member's_sign": {"agree": 6, "disagree": 0}, "on_each_pair's_order": {"agree": 14, "disagree": 0, "too_close_to_tell": 1}, "mean_difference": -0.257, "mean_absolute_difference_as_percent_of_the_mean_size": 13.6, "mean_absolute_difference_in_changes_between_members_as_percent_of_their_mean_size": 14.5}}}, {"quantity": "segregation energy of the lowest state, in eV (negative where it's bound)", "methods_and_checks": ["r²SCAN forms and saddles in the DFT code, from a learned potential's search, with the other methods as single points on those structures, scaled to their own lattices. They're at 0 K, with one defect in a small periodic cell. Each migration barrier counts from the lowest state in its own cell, so a boundary that binds the mover can have a higher one than the crystal and still carry more. A migration barrier leaves out the cost of forming the defect. Antisites weren't sought beside a guest, while one of the host's own defects stands for any small group that was found with that atom less or more. Too few measurements could be compared to pass or fail our migration barriers in conducting compounds. The mean error of r²SCAN was 1.56 eV for 3 loosely measured activation energies of guests in films of TiN (205% of their size, with all of ours too high). Such measurements disagree widely, and a film may have open gaps between its grains. "], "members": [{"member": "Σ3 (112)[1-10] symmetric tilt boundary", "note": "At the boundary its lowest form is Al on Ni, Si on Al and an empty site of Ni, which in r²SCAN is 0.04 eV under the lowest listed one with no antisite. In the perfect crystal its lowest form is Al on Ni, Si on Al and an empty site of Ni, which in r²SCAN is 0.19 eV under the lowest listed one with no antisite. For Si in place of Ni, with one Ni vacancy, at the boundary: its lowest form has an atom on another element's site, and might come apart. Such forms weren't sought systematically, so other cells may have one that was missed. The relaxed hops of its routes don't pass that form, so its barriers assume equilibrium between the forms, and leaving it may take more. For Si in place of Ni, with one Ni vacancy, at the boundary: its route along [1-10] passes a form with an atom on another element's site, and such routes weren't sought systematically. For Si in place of Ni, with one Ni vacancy, in the perfect crystal: its lowest form has an atom on another element's site, and might come apart. Such forms weren't sought systematically, so other cells may have one that was missed. In r²SCAN, at the relaxations' settings, it lies 0.13 eV under the lowest relaxed form with none, from which its barriers would be that much lower. For Si in place of Ni, with one Ni vacancy, in the perfect crystal: its route in any direction passes a form with an atom on another element's site, and such routes weren't sought systematically.", "r²SCAN": -0.67, "PBEsol": -0.71, "RPBE": -0.67}, {"member": "Σ3 (111)[1-10] symmetric tilt boundary", "note": "In the perfect crystal its lowest form is Al on Ni, Si on Al and an empty site of Ni, which in r²SCAN is 0.19 eV under the lowest listed one with no antisite. For Si in place of Ni, with one Ni vacancy, at the boundary: its route along [1-10] passes a form with an atom on another element's site, and such routes weren't sought systematically. For Si in place of Ni, with one Ni vacancy, in the perfect crystal: its lowest form has an atom on another element's site, and might come apart. Such forms weren't sought systematically, so other cells may have one that was missed. In r²SCAN, at the relaxations' settings, it lies 0.13 eV under the lowest relaxed form with none, from which its barriers would be that much lower. For Si in place of Ni, with one Ni vacancy, in the perfect crystal: its route in any direction passes a form with an atom on another element's site, and such routes weren't sought systematically. At the boundary a lone Ni vacancy's lowest route passes through antisites in r²SCAN. Those weren't sought systematically beside the guest, so the guest's barrier may be too high, and its values don't compare with that vacancy's.", "r²SCAN": -1.29, "PBEsol": -1.26, "RPBE": -1.24}, {"member": "Σ7 (321)[-111] symmetric tilt boundary", "note": "In the perfect crystal its lowest form is Al on Ni, Si on Al and an empty site of Ni, which in r²SCAN is 0.19 eV under the lowest listed one with no antisite. For Si in place of Ni, with one Ni vacancy, at the boundary: its route along [-111] passes a form with an atom on another element's site, and such routes weren't sought systematically. For Si in place of Ni, with one Ni vacancy, in the perfect crystal: its lowest form has an atom on another element's site, and might come apart. Such forms weren't sought systematically, so other cells may have one that was missed. In r²SCAN, at the relaxations' settings, it lies 0.13 eV under the lowest relaxed form with none, from which its barriers would be that much lower. For Si in place of Ni, with one Ni vacancy, in the perfect crystal: its route in any direction passes a form with an atom on another element's site, and such routes weren't sought systematically.", "r²SCAN": -1.19, "PBEsol": -1.2, "RPBE": -1.15}, {"member": "Σ5 (210)[001] symmetric tilt boundary", "note": "At the boundary its lowest form is Al on Ni, Si on Al and an empty site of Ni, which in r²SCAN is 0.07 eV under the lowest listed one with no antisite. In the perfect crystal its lowest form is Al on Ni, Si on Al and an empty site of Ni, which in r²SCAN is 0.19 eV under the lowest listed one with no antisite. For Si in place of Ni, with one Ni vacancy, at the boundary: its lowest form has an atom on another element's site, and might come apart. Such forms weren't sought systematically, so other cells may have one that was missed. In r²SCAN, at the relaxations' settings, it lies 0.07 eV under the lowest relaxed form with none, from which its barriers would be that much lower. For Si in place of Ni, with one Ni vacancy, at the boundary: its route along [001] passes a form with an atom on another element's site, and such routes weren't sought systematically. For Si in place of Ni, with one Ni vacancy, in the perfect crystal: its lowest form has an atom on another element's site, and might come apart. Such forms weren't sought systematically, so other cells may have one that was missed. In r²SCAN, at the relaxations' settings, it lies 0.13 eV under the lowest relaxed form with none, from which its barriers would be that much lower. For Si in place of Ni, with one Ni vacancy, in the perfect crystal: its route in any direction passes a form with an atom on another element's site, and such routes weren't sought systematically. At the boundary a lone Ni vacancy's lowest route passes through antisites in r²SCAN. Those weren't sought systematically beside the guest, so the guest's barrier may be too high, and its values don't compare with that vacancy's.", "r²SCAN": -1.44, "PBEsol": -1.42, "RPBE": -1.34}, {"member": "Σ9 (221)[1-10] symmetric tilt boundary", "note": "In the perfect crystal its lowest form is Al on Ni, Si on Al and an empty site of Ni, which in r²SCAN is 0.19 eV under the lowest listed one with no antisite. For Si in place of Ni, with one Ni vacancy, at the boundary: its route along [1-10] passes a form with an atom on another element's site, and such routes weren't sought systematically. For Si in place of Ni, with one Ni vacancy, in the perfect crystal: its lowest form has an atom on another element's site, and might come apart. Such forms weren't sought systematically, so other cells may have one that was missed. In r²SCAN, at the relaxations' settings, it lies 0.13 eV under the lowest relaxed form with none, from which its barriers would be that much lower. For Si in place of Ni, with one Ni vacancy, in the perfect crystal: its route in any direction passes a form with an atom on another element's site, and such routes weren't sought systematically. At the boundary a lone Ni vacancy's lowest route passes through antisites in r²SCAN. Those weren't sought systematically beside the guest, so the guest's barrier may be too high, and its values don't compare with that vacancy's.", "r²SCAN": -1.78, "PBEsol": -1.75, "RPBE": -1.64}, {"member": "Σ5 (310)[001] symmetric tilt boundary", "note": "In the perfect crystal its lowest form is Al on Ni, Si on Al and an empty site of Ni, which in r²SCAN is 0.19 eV under the lowest listed one with no antisite. For Si in place of Ni, with one Ni vacancy, in the perfect crystal: its lowest form has an atom on another element's site, and might come apart. Such forms weren't sought systematically, so other cells may have one that was missed. In r²SCAN, at the relaxations' settings, it lies 0.13 eV under the lowest relaxed form with none, from which its barriers would be that much lower. For Si in place of Ni, with one Ni vacancy, in the perfect crystal: its route in any direction passes a form with an atom on another element's site, and such routes weren't sought systematically. At the boundary a lone Ni vacancy's lowest route passes through antisites in r²SCAN. Those weren't sought systematically beside the guest, so the guest's barrier may be too high, and its values don't compare with that vacancy's.", "r²SCAN": -1.55, "PBEsol": -1.57, "RPBE": -1.44}], "agreement": {"margin": 0.05, "all methods": {"on_each_member's_sign": {"agree": 6, "disagree": 0}, "on_each_pair's_order": {"agree": 15, "disagree": 0}}, "PBEsol against r²SCAN": {"on_each_member's_sign": {"agree": 6, "disagree": 0}, "on_each_pair's_order": {"agree": 15, "disagree": 0}, "mean_difference": 0.00167, "mean_absolute_difference_as_percent_of_the_mean_size": 1.9, "mean_absolute_difference_in_changes_between_members_as_percent_of_their_mean_size": 7.8}, "RPBE against r²SCAN": {"on_each_member's_sign": {"agree": 6, "disagree": 0}, "on_each_pair's_order": {"agree": 15, "disagree": 0}, "mean_difference": 0.0733, "mean_absolute_difference_as_percent_of_the_mean_size": 5.6, "mean_absolute_difference_in_changes_between_members_as_percent_of_their_mean_size": 14.2}}}, {"quantity": "migration barrier in the easiest direction less the perfect crystal's, in eV", "methods_and_checks": ["r²SCAN forms and saddles in the DFT code, from a learned potential's search, with the other methods as single points on those structures, scaled to their own lattices. They're at 0 K, with one defect in a small periodic cell. Each migration barrier counts from the lowest state in its own cell, so a boundary that binds the mover can have a higher one than the crystal and still carry more. A migration barrier leaves out the cost of forming the defect. Antisites weren't sought beside a guest, while one of the host's own defects stands for any small group that was found with that atom less or more. Too few measurements could be compared to pass or fail our migration barriers in conducting compounds. The mean error of r²SCAN was 1.56 eV for 3 loosely measured activation energies of guests in films of TiN (205% of their size, with all of ours too high). Such measurements disagree widely, and a film may have open gaps between its grains."], "members": [{"member": "Σ3 (112)[1-10] symmetric tilt boundary", "note": "At the boundary its lowest form is Al on Ni, Si on Al and an empty site of Ni, which in r²SCAN is 0.04 eV under the lowest listed one with no antisite. In the perfect crystal its lowest form is Al on Ni, Si on Al and an empty site of Ni, which in r²SCAN is 0.19 eV under the lowest listed one with no antisite. For Si in place of Ni, with one Ni vacancy, at the boundary: its lowest form has an atom on another element's site, and might come apart. Such forms weren't sought systematically, so other cells may have one that was missed. The relaxed hops of its routes don't pass that form, so its barriers assume equilibrium between the forms, and leaving it may take more. For Si in place of Ni, with one Ni vacancy, at the boundary: its route along [1-10] passes a form with an atom on another element's site, and such routes weren't sought systematically. For Si in place of Ni, with one Ni vacancy, in the perfect crystal: its lowest form has an atom on another element's site, and might come apart. Such forms weren't sought systematically, so other cells may have one that was missed. In r²SCAN, at the relaxations' settings, it lies 0.13 eV under the lowest relaxed form with none, from which its barriers would be that much lower. For Si in place of Ni, with one Ni vacancy, in the perfect crystal: its route in any direction passes a form with an atom on another element's site, and such routes weren't sought systematically.", "r²SCAN": 0.13, "PBEsol": 0.16, "RPBE": 0.14}, {"member": "Σ3 (111)[1-10] symmetric tilt boundary", "note": "In the perfect crystal its lowest form is Al on Ni, Si on Al and an empty site of Ni, which in r²SCAN is 0.19 eV under the lowest listed one with no antisite. For Si in place of Ni, with one Ni vacancy, at the boundary: its route along [1-10] passes a form with an atom on another element's site, and such routes weren't sought systematically. For Si in place of Ni, with one Ni vacancy, in the perfect crystal: its lowest form has an atom on another element's site, and might come apart. Such forms weren't sought systematically, so other cells may have one that was missed. In r²SCAN, at the relaxations' settings, it lies 0.13 eV under the lowest relaxed form with none, from which its barriers would be that much lower. For Si in place of Ni, with one Ni vacancy, in the perfect crystal: its route in any direction passes a form with an atom on another element's site, and such routes weren't sought systematically. At the boundary a lone Ni vacancy's lowest route passes through antisites in r²SCAN. Those weren't sought systematically beside the guest, so the guest's barrier may be too high, and its values don't compare with that vacancy's.", "r²SCAN": 0.03, "PBEsol": 0.11, "RPBE": 0.12}, {"member": "Σ7 (321)[-111] symmetric tilt boundary", "note": "In the perfect crystal its lowest form is Al on Ni, Si on Al and an empty site of Ni, which in r²SCAN is 0.19 eV under the lowest listed one with no antisite. For Si in place of Ni, with one Ni vacancy, at the boundary: its route along [-111] passes a form with an atom on another element's site, and such routes weren't sought systematically. For Si in place of Ni, with one Ni vacancy, in the perfect crystal: its lowest form has an atom on another element's site, and might come apart. Such forms weren't sought systematically, so other cells may have one that was missed. In r²SCAN, at the relaxations' settings, it lies 0.13 eV under the lowest relaxed form with none, from which its barriers would be that much lower. For Si in place of Ni, with one Ni vacancy, in the perfect crystal: its route in any direction passes a form with an atom on another element's site, and such routes weren't sought systematically.", "r²SCAN": -0.18, "PBEsol": -0.08, "RPBE": -0.03}, {"member": "Σ5 (210)[001] symmetric tilt boundary", "note": "At the boundary its lowest form is Al on Ni, Si on Al and an empty site of Ni, which in r²SCAN is 0.07 eV under the lowest listed one with no antisite. In the perfect crystal its lowest form is Al on Ni, Si on Al and an empty site of Ni, which in r²SCAN is 0.19 eV under the lowest listed one with no antisite. For Si in place of Ni, with one Ni vacancy, at the boundary: its lowest form has an atom on another element's site, and might come apart. Such forms weren't sought systematically, so other cells may have one that was missed. In r²SCAN, at the relaxations' settings, it lies 0.07 eV under the lowest relaxed form with none, from which its barriers would be that much lower. For Si in place of Ni, with one Ni vacancy, at the boundary: its route along [001] passes a form with an atom on another element's site, and such routes weren't sought systematically. For Si in place of Ni, with one Ni vacancy, in the perfect crystal: its lowest form has an atom on another element's site, and might come apart. Such forms weren't sought systematically, so other cells may have one that was missed. In r²SCAN, at the relaxations' settings, it lies 0.13 eV under the lowest relaxed form with none, from which its barriers would be that much lower. For Si in place of Ni, with one Ni vacancy, in the perfect crystal: its route in any direction passes a form with an atom on another element's site, and such routes weren't sought systematically. At the boundary a lone Ni vacancy's lowest route passes through antisites in r²SCAN. Those weren't sought systematically beside the guest, so the guest's barrier may be too high, and its values don't compare with that vacancy's.", "r²SCAN": -0.69, "PBEsol": -0.5, "RPBE": -0.5}, {"member": "Σ9 (221)[1-10] symmetric tilt boundary", "note": "In the perfect crystal its lowest form is Al on Ni, Si on Al and an empty site of Ni, which in r²SCAN is 0.19 eV under the lowest listed one with no antisite. For Si in place of Ni, with one Ni vacancy, at the boundary: its route along [1-10] passes a form with an atom on another element's site, and such routes weren't sought systematically. For Si in place of Ni, with one Ni vacancy, in the perfect crystal: its lowest form has an atom on another element's site, and might come apart. Such forms weren't sought systematically, so other cells may have one that was missed. In r²SCAN, at the relaxations' settings, it lies 0.13 eV under the lowest relaxed form with none, from which its barriers would be that much lower. For Si in place of Ni, with one Ni vacancy, in the perfect crystal: its route in any direction passes a form with an atom on another element's site, and such routes weren't sought systematically. At the boundary a lone Ni vacancy's lowest route passes through antisites in r²SCAN. Those weren't sought systematically beside the guest, so the guest's barrier may be too high, and its values don't compare with that vacancy's.", "r²SCAN": 0.22, "PBEsol": 0.27, "RPBE": 0.23}, {"member": "Σ5 (310)[001] symmetric tilt boundary", "note": "In the perfect crystal its lowest form is Al on Ni, Si on Al and an empty site of Ni, which in r²SCAN is 0.19 eV under the lowest listed one with no antisite. For Si in place of Ni, with one Ni vacancy, in the perfect crystal: its lowest form has an atom on another element's site, and might come apart. Such forms weren't sought systematically, so other cells may have one that was missed. In r²SCAN, at the relaxations' settings, it lies 0.13 eV under the lowest relaxed form with none, from which its barriers would be that much lower. For Si in place of Ni, with one Ni vacancy, in the perfect crystal: its route in any direction passes a form with an atom on another element's site, and such routes weren't sought systematically. At the boundary a lone Ni vacancy's lowest route passes through antisites in r²SCAN. Those weren't sought systematically beside the guest, so the guest's barrier may be too high, and its values don't compare with that vacancy's.", "r²SCAN": -1.18, "PBEsol": -1.21, "RPBE": -1.02}], "agreement": {"margin": 0.05, "all methods": {"on_each_member's_sign": {"agree": 4, "disagree": 0, "too_close_to_tell": 2}, "on_each_pair's_order": {"agree": 14, "disagree": 0, "too_close_to_tell": 1}}, "PBEsol against r²SCAN": {"on_each_member's_sign": {"agree": 5, "disagree": 0, "too_close_to_tell": 1}, "on_each_pair's_order": {"agree": 14, "disagree": 0, "too_close_to_tell": 1}, "mean_difference": 0.07, "mean_absolute_difference_as_percent_of_the_mean_size": 19.8, "mean_absolute_difference_in_changes_between_members_as_percent_of_their_mean_size": 13.9}, "RPBE against r²SCAN": {"on_each_member's_sign": {"agree": 4, "disagree": 0, "too_close_to_tell": 2}, "on_each_pair's_order": {"agree": 14, "disagree": 0, "too_close_to_tell": 1}, "mean_difference": 0.102, "mean_absolute_difference_as_percent_of_the_mean_size": 25.1, "mean_absolute_difference_in_changes_between_members_as_percent_of_their_mean_size": 14.6}}}, {"quantity": "activation energy of that mover's dilute flux in the easiest direction less the perfect crystal's, in eV (with the segregation energy counted)", "methods_and_checks": ["r²SCAN forms and saddles in the DFT code, from a learned potential's search, with the other methods as single points on those structures, scaled to their own lattices. They're at 0 K, with one defect in a small periodic cell. Each migration barrier counts from the lowest state in its own cell, so a boundary that binds the mover can have a higher one than the crystal and still carry more. A migration barrier leaves out the cost of forming the defect. Antisites weren't sought beside a guest, while one of the host's own defects stands for any small group that was found with that atom less or more. Too few measurements could be compared to pass or fail our migration barriers in conducting compounds. The mean error of r²SCAN was 1.56 eV for 3 loosely measured activation energies of guests in films of TiN (205% of their size, with all of ours too high). Such measurements disagree widely, and a film may have open gaps between its grains. "], "members": [{"member": "Σ3 (112)[1-10] symmetric tilt boundary", "note": "At the boundary its lowest form is Al on Ni, Si on Al and an empty site of Ni, which in r²SCAN is 0.04 eV under the lowest listed one with no antisite. In the perfect crystal its lowest form is Al on Ni, Si on Al and an empty site of Ni, which in r²SCAN is 0.19 eV under the lowest listed one with no antisite. For Si in place of Ni, with one Ni vacancy, at the boundary: its lowest form has an atom on another element's site, and might come apart. Such forms weren't sought systematically, so other cells may have one that was missed. The relaxed hops of its routes don't pass that form, so its barriers assume equilibrium between the forms, and leaving it may take more. For Si in place of Ni, with one Ni vacancy, at the boundary: its route along [1-10] passes a form with an atom on another element's site, and such routes weren't sought systematically. For Si in place of Ni, with one Ni vacancy, in the perfect crystal: its lowest form has an atom on another element's site, and might come apart. Such forms weren't sought systematically, so other cells may have one that was missed. In r²SCAN, at the relaxations' settings, it lies 0.13 eV under the lowest relaxed form with none, from which its barriers would be that much lower. For Si in place of Ni, with one Ni vacancy, in the perfect crystal: its route in any direction passes a form with an atom on another element's site, and such routes weren't sought systematically.", "r²SCAN": -0.54, "PBEsol": -0.56, "RPBE": -0.53}, {"member": "Σ3 (111)[1-10] symmetric tilt boundary", "note": "In the perfect crystal its lowest form is Al on Ni, Si on Al and an empty site of Ni, which in r²SCAN is 0.19 eV under the lowest listed one with no antisite. For Si in place of Ni, with one Ni vacancy, at the boundary: its route along [1-10] passes a form with an atom on another element's site, and such routes weren't sought systematically. For Si in place of Ni, with one Ni vacancy, in the perfect crystal: its lowest form has an atom on another element's site, and might come apart. Such forms weren't sought systematically, so other cells may have one that was missed. In r²SCAN, at the relaxations' settings, it lies 0.13 eV under the lowest relaxed form with none, from which its barriers would be that much lower. For Si in place of Ni, with one Ni vacancy, in the perfect crystal: its route in any direction passes a form with an atom on another element's site, and such routes weren't sought systematically. At the boundary a lone Ni vacancy's lowest route passes through antisites in r²SCAN. Those weren't sought systematically beside the guest, so the guest's barrier may be too high, and its values don't compare with that vacancy's.", "r²SCAN": -1.26, "PBEsol": -1.15, "RPBE": -1.12}, {"member": "Σ7 (321)[-111] symmetric tilt boundary", "note": "In the perfect crystal its lowest form is Al on Ni, Si on Al and an empty site of Ni, which in r²SCAN is 0.19 eV under the lowest listed one with no antisite. For Si in place of Ni, with one Ni vacancy, at the boundary: its route along [-111] passes a form with an atom on another element's site, and such routes weren't sought systematically. For Si in place of Ni, with one Ni vacancy, in the perfect crystal: its lowest form has an atom on another element's site, and might come apart. Such forms weren't sought systematically, so other cells may have one that was missed. In r²SCAN, at the relaxations' settings, it lies 0.13 eV under the lowest relaxed form with none, from which its barriers would be that much lower. For Si in place of Ni, with one Ni vacancy, in the perfect crystal: its route in any direction passes a form with an atom on another element's site, and such routes weren't sought systematically.", "r²SCAN": -1.37, "PBEsol": -1.28, "RPBE": -1.18}, {"member": "Σ5 (210)[001] symmetric tilt boundary", "note": "At the boundary its lowest form is Al on Ni, Si on Al and an empty site of Ni, which in r²SCAN is 0.07 eV under the lowest listed one with no antisite. In the perfect crystal its lowest form is Al on Ni, Si on Al and an empty site of Ni, which in r²SCAN is 0.19 eV under the lowest listed one with no antisite. For Si in place of Ni, with one Ni vacancy, at the boundary: its lowest form has an atom on another element's site, and might come apart. Such forms weren't sought systematically, so other cells may have one that was missed. In r²SCAN, at the relaxations' settings, it lies 0.07 eV under the lowest relaxed form with none, from which its barriers would be that much lower. For Si in place of Ni, with one Ni vacancy, at the boundary: its route along [001] passes a form with an atom on another element's site, and such routes weren't sought systematically. For Si in place of Ni, with one Ni vacancy, in the perfect crystal: its lowest form has an atom on another element's site, and might come apart. Such forms weren't sought systematically, so other cells may have one that was missed. In r²SCAN, at the relaxations' settings, it lies 0.13 eV under the lowest relaxed form with none, from which its barriers would be that much lower. For Si in place of Ni, with one Ni vacancy, in the perfect crystal: its route in any direction passes a form with an atom on another element's site, and such routes weren't sought systematically. At the boundary a lone Ni vacancy's lowest route passes through antisites in r²SCAN. Those weren't sought systematically beside the guest, so the guest's barrier may be too high, and its values don't compare with that vacancy's.", "r²SCAN": -2.13, "PBEsol": -1.92, "RPBE": -1.84}, {"member": "Σ9 (221)[1-10] symmetric tilt boundary", "note": "In the perfect crystal its lowest form is Al on Ni, Si on Al and an empty site of Ni, which in r²SCAN is 0.19 eV under the lowest listed one with no antisite. For Si in place of Ni, with one Ni vacancy, at the boundary: its route along [1-10] passes a form with an atom on another element's site, and such routes weren't sought systematically. For Si in place of Ni, with one Ni vacancy, in the perfect crystal: its lowest form has an atom on another element's site, and might come apart. Such forms weren't sought systematically, so other cells may have one that was missed. In r²SCAN, at the relaxations' settings, it lies 0.13 eV under the lowest relaxed form with none, from which its barriers would be that much lower. For Si in place of Ni, with one Ni vacancy, in the perfect crystal: its route in any direction passes a form with an atom on another element's site, and such routes weren't sought systematically. At the boundary a lone Ni vacancy's lowest route passes through antisites in r²SCAN. Those weren't sought systematically beside the guest, so the guest's barrier may be too high, and its values don't compare with that vacancy's.", "r²SCAN": -1.57, "PBEsol": -1.48, "RPBE": -1.41}, {"member": "Σ5 (310)[001] symmetric tilt boundary", "note": "In the perfect crystal its lowest form is Al on Ni, Si on Al and an empty site of Ni, which in r²SCAN is 0.19 eV under the lowest listed one with no antisite. For Si in place of Ni, with one Ni vacancy, in the perfect crystal: its lowest form has an atom on another element's site, and might come apart. Such forms weren't sought systematically, so other cells may have one that was missed. In r²SCAN, at the relaxations' settings, it lies 0.13 eV under the lowest relaxed form with none, from which its barriers would be that much lower. For Si in place of Ni, with one Ni vacancy, in the perfect crystal: its route in any direction passes a form with an atom on another element's site, and such routes weren't sought systematically. At the boundary a lone Ni vacancy's lowest route passes through antisites in r²SCAN. Those weren't sought systematically beside the guest, so the guest's barrier may be too high, and its values don't compare with that vacancy's.", "r²SCAN": -2.74, "PBEsol": -2.78, "RPBE": -2.45}], "agreement": {"margin": 0.05, "all methods": {"on_each_member's_sign": {"agree": 6, "disagree": 0}, "on_each_pair's_order": {"agree": 15, "disagree": 0}}, "PBEsol against r²SCAN": {"on_each_member's_sign": {"agree": 6, "disagree": 0}, "on_each_pair's_order": {"agree": 15, "disagree": 0}, "mean_difference": 0.0733, "mean_absolute_difference_as_percent_of_the_mean_size": 5.8, "mean_absolute_difference_in_changes_between_members_as_percent_of_their_mean_size": 11.9}, "RPBE against r²SCAN": {"on_each_member's_sign": {"agree": 6, "disagree": 0}, "on_each_pair's_order": {"agree": 15, "disagree": 0}, "mean_difference": 0.18, "mean_absolute_difference_as_percent_of_the_mean_size": 11.2, "mean_absolute_difference_in_changes_between_members_as_percent_of_their_mean_size": 13.6}}}]}